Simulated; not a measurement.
{"formula": "V2Au3Sb4", "space_group": "P6_3/mmc", "property": "Bader charges", "method": {"name": "r²SCAN, with Bader's analysis of the density", "program": "our DFT code", "known_error": "In our tests on over 100 crystals, our DFT code's and VASP's mean charges of an element differed by 0.01 e in the median, and by about 0.3 e at most, in perchlorates, where our DFT code's match a calculation with all the electrons."}, "notes": ["Sites are numbered by element in the order of the structure's list, and are given only where an element's atoms differ by 0.05 e or more.", "A Bader charge is not an oxidation state: in a salt it's usually smaller, and in an alloy it also counts how the atoms share the space.", "Our own script averages the atoms' charges, and gives any maximum of the density on a bond between two like atoms of a non-metal or metalloid to those atoms.", "Electrons between the atoms, as in an electride, count as an atom's unless the density has a maximum there.", "The values leave out spin–orbit coupling.", "The remaining notes are on the crystal's structure and ground state.", "r²SCAN can give a metal moments that are too large, or that the real one lacks, and can choose the wrong order."], "caution": "The crystal's structure or ground state is in some doubt; see the notes after the results.", "values": {"mean_charges_e": {"V": 0.94, "Au": -0.5, "Sb": -0.1}, "charges_of_unlike_sites_e": {"V1": 0.79, "V2": 1.1, "Sb1": 0.19, "Sb2": -0.19}, "mean_basin_volumes_Å3": {"V": 11.6, "Au": 21.5, "Sb": 25.8}}, "structure": {"cell": {"a": 8.891, "c": 5.574}, "sites": [["V", "2a", 0, 0, 0], ["V", "2c", "1/3", "2/3", 0.25], ["Au", "6g", 0.5, 0, 0], ["Sb", "2d", "1/3", "2/3", 0.75], ["Sb", "6h", 0.1529, 0.3058, 0.25]], "relaxed_in": "r²SCAN", "starting_structure": "a guess, made by putting other elements into another crystal's structure, and relaxing or resizing it with learned potentials"}, "ground_state": {"method": "r²SCAN", "program": "our DFT code", "energy_above_hull_meV_per_atom": 62, "magnetic_order": "ferrimagnetic"}, "notes_on_the_results": {"notes": ["The remaining notes are on the crystal's structure and ground state.", "In its magnetic order, a distortion shifts atoms by up to 0.03 Å, which is averaged out in the structure that is given."]}, "run_times": {"this_property": ["Our DFT code, r²SCAN single point with Bader charges (36 atoms, 144 k-points, spin-polarised): 7.6 min on 16 vCPUs (Intel Xeon)."]}}